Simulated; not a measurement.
{"material": "Ibam Na₃AgO₂(001) on P4/nmm BiOF(001)", "family": "junctions of semiconductors and insulators", "design": {"substrate": "BiOF", "film": "Na3AgO2", "fit": 1}, "method": "One abrupt interface between two stoichiometric slabs in vacuum, at 0 K, with the film strained to the substrate. Indices are on the axes of each space group's standard setting. Each crystal was relaxed beforehand in r²SCAN+rVV10 in VASP. The learned potential PET-MAD ranked its faces and endings, and with D3 chose the arrangement, and but for magnetic metals and some other magnets set the film's thinning and inner displacements and each slab's far face, which DFT holds as they are. r²SCAN+rVV10 in our DFT code (PAW, 480 eV, dipole correction) relaxed up to 6 Å on each side of the interface, and the same atoms of each slab alone, for up to three pairs of endings. The values are those of the pair with the highest work of separation less the cost of its two cuts, which is the potential's less what the bare slabs gain in DFT. Band edges are those of the unstrained bulk crystals in HSE06, plus any spin–orbit shift, lined up by the atoms' potentials in each slab's middle, and followed to the interface along any field there. The spin–orbit shifts of BiOF are HSE06's own, on that build. They're how far the whole zone's edges move, against the mean potential, when the coupling is turned on. The spin–orbit shifts of Na₃AgO₂ are from r²SCAN in VASP.", "check_against_measurements": {"summary": "The valence offsets were compared with published measurements on 103 pairs, whatever face was measured, and the conduction offsets on 40, many of them derived from measured gaps. They were 0.91 and 0.93 eV off (root mean square). Half of the valence offsets were within 0.38 eV, but 19 missed by over 1 eV, and the worst by 3.9 eV. Sorted afterwards, those with a face that is said to be made neutral by a partly filled plane, or with a warning of a field, did no better than predicting no change, and those with a gap of over 6 eV were about 1.2 eV off. The work and the dipole are unchecked. About a fifth of the library was added after this comparison: most of its magnets, ordered alloys and semimetals, every crystal of over 24 atoms, and those with Pr, Nd or a noble gas.", "properties": {"valence offset": {"bar": "missed, with a mean error in a change of 0.92 eV, against a bar of 0.35 and 1.76 for predicting no change", "least_change_taken_as_resolved": "0.95 eV"}, "conduction offset": {"bar": "missed, with a mean error in a change of 0.70 eV, against a bar of 0.35 and 1.42 for predicting no change", "least_change_taken_as_resolved": "0.95 eV"}}}, "known_limit": "Our DFT code often warns that a k-mesh, which is shifted off Γ, lacks the crystal's symmetry. For 107 bulk crystals with that warning, the HSE06 gaps were within 0.1 eV of VASP's. Its effect on the slabs is untested.", "warnings": ["Nothing tests how far the two crystals would react in time, or whether this interface could be grown. Other faces, endings or oxygen contents can give very different values."], "caution": "Some of these results are doubtful; see the notes after them.", "substrate": {"formula": "BiOF", "space_group": "P4/nmm", "lattice_lengths_A": [3.729, 3.729, 6.179], "face": "(001)", "cells_in_the_ending": 1, "outer_planes_before_relaxing": "F, Bi at 0.8 Å, O₂ at 2.1 Å", "on_the_relaxed_bare_face": "each element's outermost atom lies at a depth of 0.0 Å for F, 0.8 Å for Bi and 2.1 Å for O", "hse06_gap_eV": 4.09, "r2scan_rvv10_gap_without_spin_orbit_coupling_eV": 3.78, "spin_orbit_coupling_included": true, "bare_ionisation_energy_eV": 7.46, "bare_electron_affinity_eV": 3.37}, "film": {"formula": "Na3AgO2", "space_group": "Ibam", "lattice_lengths_A": [5.398, 10.775, 5.832], "face": "(001)", "cells_in_the_ending": 1, "outer_planes_before_relaxing": "Na₃, Ag₂O₄ at 1.5 Å, Na₆ at 2.9 Å (the cut goes through a plane of Na₆, and leaves it partly filled, with Na₃)", "on_the_relaxed_bare_face": "each element's outermost atom lies at a depth of 0.0 Å for Na, 1.1 Å for Ag and 1.2 Å for O", "note": "The lattice lengths are the unstrained crystal's, and the bare levels the strained film's.", "hse06_gap_eV": 2.29, "r2scan_rvv10_gap_without_spin_orbit_coupling_eV": 1.51, "spin_orbit_coupling_included": true, "bare_ionisation_energy_eV": 2.56, "bare_electron_affinity_eV": 0.27}, "fit": "1 cell of Na₃AgO₂(001) on 4 of BiOF(001), with [100] along [110], in 55.6 Å² and 168 atoms; the film is strained by −2.1% and −2.3% in the plane and +1.6% along its normal", "values": {"valence_offset_eV": 3.99, "conduction_offset_eV": 2.2, "work_of_separation_J_per_m2": 0.54, "shortest_distance_across_A": 2.17, "interface_dipole_eV": -0.9, "alignment": "staggered (type II), with the lower conduction edge in BiOF and the higher valence edge in Na₃AgO₂"}, "standard_errors": {"valence_offset_eV": 0.2, "conduction_offset_eV": 0.2, "interface_dipole_eV": 0.2}, "definitions": {"valence_offset_eV": "The film's valence edge less the substrate's.", "conduction_offset_eV": "The film's conduction edge less the substrate's.", "work_of_separation_J_per_m2": "The energy to part the interface into two relaxed slabs, with the film still strained.", "shortest_distance_across_A": "The shortest distance between an atom of the substrate and one of the film.", "interface_dipole_eV": "How far joining raises the film's levels against the substrate's, from where a common vacuum level puts them.", "standard_errors": "Rough allowances for tied endings, a field in a slab, charge in r²SCAN's bands or a semimetal's gap on the k-mesh. They aren't statistical, and leave out the method's own error."}, "search": ["the learned potential PET-MAD, with D3's dispersion, relaxed 32 placings, and has a work of separation of 0.75 J/m² for this one", "BiOF ends, before relaxing and in one cell of its face, in F, Bi at 0.8 Å, O₂ at 2.1 Å", "Na₃AgO₂ ends, before relaxing and in one cell of its face, in Na₃, Ag₂O₄ at 1.5 Å, Na₆ at 2.9 Å (the cut goes through a plane of Na₆, and leaves it partly filled, with Na₃)"], "other_endings": [], "bonding": "shortest distance across 2.17 Å (Na–F, the film's atom first); contacts within 1.17 times their covalent radii and 0.7 Å of both atoms' shortest: Na–F 7.2 per nm² at 2.17–2.47 Å", "structure": {"cell_A": [[3.729, 3.729, 0.0], [-7.458, 7.458, 0.0], [0.0, 0.0, 56.0]], "symbols": "F Bi O O Bi F F Bi O O Bi F F Bi O O Bi F F Bi O O Bi F F Bi O O Bi F F Bi O O Bi F F Bi O O Bi F F Bi O O Bi F F Bi O O Bi F F Bi O O Bi F F Bi O O Bi F F Bi O O Bi F Na Na Na Ag Ag O O O O Na Na Na Na Na Na Ag Ag O O O O Na Na Na Na Na Na Ag Ag O O O O Na Na Na Na Na Na Ag Ag O O O O Na Na Na Na Na Na Ag Ag O O O O Na Na Na Na Na Na Ag Ag O O O O Na Na Na Na Na Na Ag Ag O O O O Na Na Na Na Na Na Ag Ag O O O O Na Na Na", "substrate_atoms": 72, "positions_from_the_learned_potential_A": [[-1.73, 3.9, 7.14], [-3.83, 5.47, 7.96], [-0.02, 7.44, 9.27], [-1.88, 5.58, 9.27], [-1.91, 3.67, 10.56], [-3.68, 5.67, 11.43], [-1.86, 3.73, 13.31], [-3.73, 5.59, 14.16], [-3.73, 3.73, 15.46], [-1.86, 5.59, 15.46], [-1.86, 3.73, 16.76], [-3.73, 5.59, 17.61], [-1.87, 3.52, 19.58], [-3.83, 5.58, 20.34], [-0.02, 7.45, 21.68], [-1.89, 5.58, 21.64], [-1.88, 3.81, 22.97], [-3.53, 5.55, 23.83], [-1.73, 7.63, 7.14], [-3.83, 9.2, 7.96], [-3.74, 7.44, 9.27], [-1.88, 9.3, 9.27], [-1.91, 7.4, 10.56], [-3.68, 9.4, 11.43], [-1.86, 7.46, 13.31], [-3.73, 9.32, 14.16], [-3.73, 7.46, 15.46], [-5.59, 5.59, 15.46], [-1.86, 7.46, 16.76], [-3.73, 9.32, 17.61], [-1.85, 7.68, 19.56], [-3.66, 9.34, 20.35], [-3.74, 7.46, 21.66], [-1.88, 9.31, 21.7], [-1.89, 7.38, 22.92], [-4.07, 9.32, 23.87], [-5.46, 7.63, 7.14], [-0.1, 1.75, 7.96], [-3.74, 11.16, 9.27], [1.84, 1.85, 9.27], [-5.64, 7.4, 10.56], [0.05, 1.94, 11.43], [-5.59, 7.46, 13.31], [0.0, 1.86, 14.16], [0.0, 0.0, 15.46], [1.86, 1.86, 15.46], [-5.59, 7.46, 16.76], [0.0, 1.86, 17.61], [-5.59, 7.22, 19.56], [-0.09, 1.89, 20.36], [0.01, 0.02, 21.68], [1.87, 1.88, 21.64], [-5.59, 7.56, 22.93], [0.47, 1.88, 23.93], [2.0, 3.9, 7.14], [-0.1, 5.47, 7.96], [-0.02, 3.71, 9.27], [1.84, 5.58, 9.27], [1.82, 3.67, 10.56], [0.05, 5.67, 11.43], [1.86, 3.73, 13.31], [0.0, 5.59, 14.16], [0.0, 3.73, 15.46], [1.86, 5.59, 15.46], [1.86, 3.73, 16.76], [0.0, 5.59, 17.61], [1.87, 3.96, 19.58], [0.08, 5.59, 20.38], [0.0, 3.73, 21.71], [-1.86, 1.88, 21.72], [1.88, 3.66, 22.97], [-0.25, 5.62, 23.77], [0.6, 3.73, 48.86], [-6.07, 7.44, 48.71], [-0.2, 7.47, 48.71], [-3.13, 7.45, 47.72], [-1.27, 1.86, 47.67], [-3.17, 5.43, 47.54], [-3.09, 9.48, 47.54], [0.44, 5.58, 47.61], [0.76, 1.87, 47.61], [-4.99, 5.59, 46.16], [0.6, 3.72, 46.08], [-3.01, 3.67, 46.09], [-1.34, 5.68, 46.23], [-6.98, 7.51, 46.08], [-4.92, 9.23, 46.23], [-1.27, 1.86, 44.66], [-3.13, 7.45, 44.68], [2.42, 3.53, 44.66], [-1.23, 3.92, 44.66], [-5.2, 7.45, 44.68], [-1.07, 7.46, 44.68], [0.6, 3.73, 43.2], [-5.0, 5.59, 43.2], [-4.92, 9.24, 43.2], [-6.94, 7.53, 43.2], [-1.34, 5.67, 43.2], [-3.05, 3.65, 43.2], [-3.13, 7.46, 41.71], [-1.27, 1.86, 41.71], [-3.15, 5.39, 41.71], [-3.11, 9.52, 41.71], [0.4, 5.57, 41.72], [0.8, 1.88, 41.72], [-5.0, 5.59, 40.23], [0.6, 3.73, 40.23], [-3.05, 3.65, 40.23], [-1.34, 5.67, 40.23], [-6.94, 7.53, 40.23], [-4.92, 9.24, 40.23], [-1.27, 1.86, 38.75], [-3.13, 7.46, 38.75], [2.44, 3.53, 38.75], [-1.25, 3.92, 38.75], [-5.2, 7.44, 38.75], [-1.07, 7.48, 38.75], [0.6, 3.73, 37.27], [-5.0, 5.59, 37.27], [-4.92, 9.24, 37.27], [-6.94, 7.53, 37.27], [-1.34, 5.67, 37.27], [-3.05, 3.65, 37.27], [-3.13, 7.46, 35.79], [-1.27, 1.86, 35.79], [-3.15, 5.39, 35.79], [-3.11, 9.52, 35.79], [0.4, 5.57, 35.79], [0.8, 1.88, 35.79], [-5.0, 5.59, 34.31], [0.6, 3.73, 34.3], [-3.05, 3.65, 34.31], [-1.34, 5.67, 34.3], [-6.94, 7.53, 34.31], [-4.92, 9.24, 34.3], [-1.27, 1.86, 32.82], [-3.13, 7.46, 32.82], [2.44, 3.53, 32.82], [-1.25, 3.92, 32.82], [-5.2, 7.44, 32.82], [-1.07, 7.48, 32.82], [0.6, 3.73, 31.34], [-5.0, 5.59, 31.34], [-4.92, 9.24, 31.34], [-6.94, 7.53, 31.34], [-1.34, 5.67, 31.34], [-3.05, 3.65, 31.34], [-3.13, 7.47, 29.89], [-1.26, 1.84, 29.85], [-3.16, 5.41, 29.93], [-3.09, 9.53, 29.89], [0.4, 5.58, 29.9], [0.8, 1.87, 29.88], [-4.98, 5.62, 28.47], [0.58, 3.72, 28.35], [-3.03, 3.64, 28.37], [-1.4, 5.66, 28.47], [-6.91, 7.55, 28.22], [-4.88, 9.29, 28.45], [-1.27, 1.89, 26.82], [-3.06, 7.53, 26.92], [2.4, 3.6, 27.02], [-1.27, 3.91, 27.01], [-5.08, 7.44, 26.93], [-1.06, 7.47, 27.04], [-4.58, 5.51, 25.74], [-5.52, 9.33, 25.76], [-0.4, 5.59, 25.93]], "relaxed_positions_A": [[-1.73, 3.9, 7.14], [-3.83, 5.47, 7.96], [-0.02, 7.44, 9.27], [-1.88, 5.58, 9.27], [-1.91, 3.67, 10.56], [-3.68, 5.67, 11.43], [-1.86, 3.73, 13.31], [-3.73, 5.59, 14.16], [-3.73, 3.73, 15.46], [-1.86, 5.59, 15.46], [-1.86, 3.73, 16.76], [-3.73, 5.59, 17.61], [-1.88, 3.61, 19.53], [-3.8, 5.56, 20.36], [-0.02, 7.45, 21.68], [-1.89, 5.58, 21.65], [-1.89, 3.78, 23.0], [-3.62, 5.5, 23.74], [-1.73, 7.63, 7.14], [-3.83, 9.2, 7.96], [-3.74, 7.44, 9.27], [-1.88, 9.3, 9.27], [-1.91, 7.4, 10.56], [-3.68, 9.4, 11.43], [-1.86, 7.46, 13.31], [-3.73, 9.32, 14.16], [-3.73, 7.46, 15.46], [-5.59, 5.59, 15.46], [-1.86, 7.46, 16.76], [-3.73, 9.32, 17.61], [-1.82, 7.58, 19.5], [-3.69, 9.35, 20.36], [-3.75, 7.45, 21.64], [-1.89, 9.3, 21.67], [-1.89, 7.4, 22.93], [-4.08, 9.31, 23.81], [-5.46, 7.63, 7.14], [-0.1, 1.75, 7.96], [-3.74, 11.16, 9.27], [1.84, 1.85, 9.27], [-5.64, 7.4, 10.56], [0.05, 1.94, 11.43], [-5.59, 7.46, 13.31], [0.0, 1.86, 14.16], [0.0, 0.0, 15.46], [1.86, 1.86, 15.46], [-5.59, 7.46, 16.76], [0.0, 1.86, 17.61], [-5.62, 7.3, 19.5], [-0.06, 1.89, 20.39], [0.01, 0.02, 21.68], [1.87, 1.88, 21.63], [-5.58, 7.54, 22.94], [0.45, 1.88, 23.85], [2.0, 3.9, 7.14], [-0.1, 5.47, 7.96], [-0.02, 3.71, 9.27], [1.84, 5.58, 9.27], [1.82, 3.67, 10.56], [0.05, 5.67, 11.43], [1.86, 3.73, 13.31], [0.0, 5.59, 14.16], [0.0, 3.73, 15.46], [1.86, 5.59, 15.46], [1.86, 3.73, 16.76], [0.0, 5.59, 17.61], [1.89, 3.88, 19.53], [0.05, 5.58, 20.41], [0.01, 3.73, 21.72], [-1.86, 1.89, 21.72], [1.88, 3.67, 23.01], [-0.19, 5.67, 23.73], [0.61, 3.72, 48.84], [-6.06, 7.43, 48.69], [-0.19, 7.47, 48.69], [-3.12, 7.45, 47.7], [-1.26, 1.86, 47.65], [-3.17, 5.43, 47.52], [-3.08, 9.48, 47.52], [0.45, 5.58, 47.59], [0.76, 1.87, 47.59], [-4.99, 5.59, 46.14], [0.61, 3.72, 46.06], [-3.0, 3.67, 46.07], [-1.33, 5.68, 46.21], [-6.97, 7.51, 46.06], [-4.91, 9.22, 46.21], [-1.26, 1.86, 44.64], [-3.12, 7.45, 44.67], [2.43, 3.53, 44.64], [-1.22, 3.92, 44.64], [-5.19, 7.45, 44.66], [-1.06, 7.46, 44.66], [0.61, 3.72, 43.18], [-4.99, 5.59, 43.18], [-4.91, 9.24, 43.18], [-6.93, 7.53, 43.18], [-1.34, 5.66, 43.18], [-3.05, 3.65, 43.18], [-3.12, 7.45, 41.7], [-1.26, 1.86, 41.69], [-3.14, 5.39, 41.7], [-3.1, 9.51, 41.7], [0.41, 5.57, 41.7], [0.81, 1.88, 41.7], [-4.99, 5.59, 40.21], [0.61, 3.72, 40.21], [-3.05, 3.65, 40.21], [-1.34, 5.67, 40.21], [-6.93, 7.53, 40.21], [-4.91, 9.24, 40.21], [-1.26, 1.86, 38.73], [-3.12, 7.45, 38.73], [2.45, 3.53, 38.73], [-1.24, 3.92, 38.73], [-5.19, 7.43, 38.73], [-1.06, 7.48, 38.73], [0.61, 3.72, 37.25], [-4.99, 5.59, 37.25], [-4.91, 9.24, 37.25], [-6.93, 7.53, 37.25], [-1.34, 5.66, 37.25], [-3.05, 3.65, 37.25], [-3.12, 7.45, 35.77], [-1.26, 1.86, 35.77], [-3.14, 5.39, 35.77], [-3.1, 9.51, 35.77], [0.41, 5.57, 35.77], [0.81, 1.88, 35.77], [-4.99, 5.59, 34.29], [0.61, 3.72, 34.29], [-3.05, 3.65, 34.29], [-1.34, 5.67, 34.29], [-6.93, 7.53, 34.29], [-4.91, 9.24, 34.29], [-1.26, 1.86, 32.8], [-3.12, 7.45, 32.8], [2.45, 3.53, 32.8], [-1.24, 3.92, 32.8], [-5.19, 7.43, 32.81], [-1.06, 7.48, 32.81], [0.61, 3.72, 31.32], [-4.99, 5.59, 31.32], [-4.91, 9.24, 31.32], [-6.93, 7.53, 31.32], [-1.34, 5.66, 31.32], [-3.05, 3.65, 31.32], [-3.12, 7.47, 29.86], [-1.25, 1.84, 29.81], [-3.15, 5.4, 29.87], [-3.09, 9.54, 29.83], [0.4, 5.56, 29.83], [0.81, 1.87, 29.81], [-4.97, 5.63, 28.45], [0.58, 3.72, 28.29], [-3.01, 3.63, 28.33], [-1.4, 5.67, 28.42], [-6.92, 7.56, 28.19], [-4.86, 9.29, 28.41], [-1.27, 1.9, 26.7], [-3.05, 7.55, 26.84], [2.4, 3.61, 26.89], [-1.28, 3.92, 26.86], [-5.07, 7.44, 26.86], [-1.04, 7.47, 26.98], [-4.52, 5.52, 25.74], [-5.61, 9.3, 25.75], [-0.33, 5.63, 25.9]], "largest_force_eV_per_A": 0.061}, "notes_on_the_results": {"warnings": ["Na₃AgO₂'s bare levels, and so the dipole, are those of its partly filled plane, and may be far from a real surface's. So may the line-up, where the crystals hardly bond.", "In r²SCAN's narrower gaps the two crystals' bands overlap, so charge that passes between them may make the offsets too small.", "The comparison with measurements had no search of the whole zone, and took every spin–orbit shift from r²SCAN, so it doesn't test how the edges of BiOF are found here."]}, "run_times": ["structure search with the learned potential PET-MAD and D3 (168 atoms): 354 s on 16 vCPUs (AMD EPYC).", "r²SCAN+rVV10 potentials and edges of a bulk crystal in our DFT code, 2 runs (6 to 12 atoms): 4 to 8 s each on 16 vCPUs (AMD EPYC).", "HSE06 band edges of a bulk crystal in our DFT code, 2 runs (6 to 12 atoms): 6 to 28 s each on 16 vCPUs (AMD EPYC, Intel Xeon).", "r²SCAN+rVV10 relaxation of a slab in our DFT code, 3 runs (72 to 168 atoms): 41 to 658 s each on 16 vCPUs (Intel Xeon).", "r²SCAN+rVV10 single point of a slab in our DFT code, 3 runs (72 to 168 atoms): 33 to 146 s each on 16 vCPUs (Intel Xeon).", "HSE06 band edges of BiOF, at listed points and over the zone, in our DFT code (6 atoms): 12 s on 16 vCPUs (AMD EPYC).", "HSE06 band edges of BiOF over the zone, without and with spin–orbit coupling, each started from r²SCAN, in our DFT code (6 atoms): 38 s on 16 vCPUs (Intel Xeon).", "HSE06 band edges of Na₃AgO₂, at listed points and over the zone, in our DFT code (12 atoms): 15 s on 16 vCPUs (AMD EPYC)."]}